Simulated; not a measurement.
{"formula": "La3AgGeSe7", "space_group": "P6_3", "property": "Bader charges", "method": {"name": "r²SCAN+rVV10, with Bader's analysis of the density", "program": "our DFT code", "known_error": "In our tests on over 100 crystals, our DFT code's and VASP's mean charges of an element differed by 0.01 e in the median, and by about 0.3 e at most, in perchlorates, where our DFT code's match a calculation with all the electrons."}, "notes": ["Sites are numbered by element in the order of the structure's list, and are given only where an element's atoms differ by 0.05 e or more.", "A Bader charge is not an oxidation state: in a salt it's usually smaller, and in an alloy it also counts how the atoms share the space.", "Our own script averages the atoms' charges, and gives any maximum of the density on a bond between two like atoms of a non-metal or metalloid to those atoms.", "The remaining notes are on the crystal's structure and ground state.", "r²SCAN+rVV10 puts Cu's and Ag's filled d levels too high, so such a compound's gap is typically 0.6 to 1.1 eV too narrow, and can close."], "structure": {"cell": {"a": 10.834, "c": 6.123}, "sites": [["Ag", "2a", 0, 0, 0], ["La", "6c", 0.1283, 0.3578, 0.4533], ["Ge", "2b", "1/3", "2/3", 0.8664], ["Se", "2b", "1/3", "2/3", 0.246], ["Se", "6c", 0.0961, 0.268, 0.9687], ["Se", "6c", 0.1035, 0.5829, 0.7132]], "relaxed_in": "r²SCAN+rVV10", "starting_structure": "a guess, made by putting other elements into another crystal's structure, and relaxing or resizing it with learned potentials"}, "values": {"mean_charges_e": {"Ag": 0.15, "La": 1.86, "Ge": 1.04, "Se": -0.97}, "charges_of_unlike_sites_e": {"Se1": -0.91, "Se2": -1.06, "Se3": -0.89}, "mean_basin_volumes_Å3": {"Ag": 19.5, "La": 21.7, "Ge": 14.5, "Se": 30.3}}, "ground_state": {"method": "r²SCAN+rVV10", "program": "our DFT code", "energy_above_hull_meV_per_atom": 0, "magnetic_order": "none"}, "run_times": {"this_property": ["Our DFT code, r²SCAN+rVV10 single point with Bader charges (24 atoms, 96 k-points): 41 s on 16 vCPUs (AMD EPYC)."]}}